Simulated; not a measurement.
{"formula": "SrGe2P2", "space_group": "P4_2mc", "property": "lattice thermal conductivity", "of": {"temperature_K": 300}, "method": {"name": "the phonons' Boltzmann equation with three-phonon, four-phonon and isotope scattering, and wave-like tunnelling between branches, on forces from r²SCAN", "program": "The DFT code, phono3py 4.13 and FourPhonon 1.3, with our own scripts for the force constants", "known_error": "In our test of r²SCAN near 300 K on 44 crystals that are bonded in three dimensions, it lay typically 13% above single crystals' measured values and 50% above polycrystals', and one in ten was off by a factor of 2."}, "notes": ["The crystal is taken as perfectly ordered, and any mixing of its elements on one kind of site, as in a solid solution, would usually lower the conductivity, and greatly if their masses differ widely.", "The conductivity is a mean over directions, for the perfect lattice as it is at 0 K, whether or not that survives to this temperature.", "The force constants were fitted to the forces in 70 randomly displaced supercells, with Born charges found by perturbation theory with r²SCAN.", "The strongest bonds set the cubic forces' share, which says little of a loosely held atom.", "The carriers' medians are weighted by the heat that each mode carries, and that of the free path needn't be the product of the other two. These medians follow whichever modes still carry the heat, so more scattering can raise them.", "Branches are counted from the lowest at each wavevector.", "The phonons' mesh has 343 wavevectors, and a listed mode's share of the heat is that of all its equivalent wavevectors together. The modes nearest Γ also stand for the longer waves that the mesh misses, so their shares, and those of the lowest frequencies, depend on the mesh.", "Tunnelling between branches is in the conductivity, and is left out of the shares of the heat and of the medians.", "An element's sites are numbered in the order in which the structure lists them.", "Wavevectors q are in the reciprocal axes of the conventional cell."], "structure": {"cell": {"a": 7.532, "c": 8.321}, "sites": [["Sr", "2a", 0, 0, 0], ["Sr", "2c", 0, 0.5, 0.0297], ["Ge", "4e", 0.1655, 0.5, 0.6195], ["Ge", "4e", 0.3301, 0.5, 0.3674], ["P", "8f", 0.2302, 0.2433, 0.7603]], "relaxed_in": "r²SCAN", "starting_structure": "a guess, made by putting other elements into another crystal's structure, and relaxing or resizing it with learned potentials"}, "values": {"conductivity_W_per_m_K": 1.5, "conductivity_by_axis_W_per_m_K": {"a": 1.6, "b": 1.6, "c": 1.5}, "isotopically_pure_conductivity_W_per_m_K": 1.5, "conductivity_in_100_nm_grains_W_per_m_K": 1.1, "conductivity_by_axis_within_one_100_nm_grain_W_per_m_K": {"a": 1.1, "b": 1.1, "c": 1.0}, "frequency_below_which_heat_is_carried_in_100_nm_grains_cm-1": {"50%": 43, "90%": 141}, "percent_of_heat_by_the_lowest_three_branches_in_100_nm_grains": 65, "lattice_thermal_diffusivity_mm2_per_s": 0.95, "isochoric_heat_capacity_MJ_per_m3_K": 1.61, "heat_carriers": {"median_free_path_nm": 34, "median_speed_km_per_s": 2.9, "median_lifetime_ps": 8.9, "percent_of_heat_capacity_that_carries_half_the_heat": 0.31}, "frequency_below_which_heat_is_carried_cm-1": {"50%": 37, "90%": 112}, "percent_of_heat_by_frequency_cm-1": {"0 to 40": 58, "40 to 60": 19, "60 to 80": 6, "80 to 100": 5, "100 to 120": 3, "120 to 140": 2, "140 to 160": 2, "160 to 180": 1, "over 180": 5}, "percent_of_heat_by_branch": {"1": 14, "2": 34, "3": 29, "4": 0, "5": 2, "6": 0, "7 to 60": 21}, "modes_that_carry_the_most_heat": [{"branch": 3, "at": "q = (1/7, 0, 0)", "equivalent_wavevectors": 4, "frequency_cm-1": 35, "speed_km_per_s": 5.3, "lifetime_ps": 33, "percent_of_heat": 13.8}, {"branch": 2, "at": "q = (1/7, 0, 1/7)", "equivalent_wavevectors": 8, "frequency_cm-1": 27, "speed_km_per_s": 3.0, "lifetime_ps": 48, "percent_of_heat": 11.2}, {"branch": 2, "at": "q = (1/7, 1/7, 0)", "equivalent_wavevectors": 4, "frequency_cm-1": 32, "speed_km_per_s": 3.2, "lifetime_ps": 46, "percent_of_heat": 6.2}, {"branch": 3, "at": "q = (0, 0, 1/7)", "equivalent_wavevectors": 2, "frequency_cm-1": 29, "speed_km_per_s": 5.0, "lifetime_ps": 34, "percent_of_heat": 5.6}, {"branch": 3, "at": "q = (1/7, 0, 1/7)", "equivalent_wavevectors": 8, "frequency_cm-1": 41, "speed_km_per_s": 4.5, "lifetime_ps": 8.7, "percent_of_heat": 4.5}, {"branch": 2, "at": "q = (1/7, 1/7, 1/7)", "equivalent_wavevectors": 8, "frequency_cm-1": 35, "speed_km_per_s": 3.0, "lifetime_ps": 16, "percent_of_heat": 3.3}, {"branch": 1, "at": "q = (1/7, 1/7, 1/7)", "equivalent_wavevectors": 8, "frequency_cm-1": 29, "speed_km_per_s": 2.6, "lifetime_ps": 15, "percent_of_heat": 2.3}, {"branch": 2, "at": "q = (1/7, 0, 2/7)", "equivalent_wavevectors": 8, "frequency_cm-1": 38, "speed_km_per_s": 2.8, "lifetime_ps": 13, "percent_of_heat": 1.9}], "heat_capacity_weighted_anharmonic_linewidth_percent_of_frequency": 2.7, "cubic_forces_at_classical_thermal_displacements_percent_of_harmonic": 18, "four_phonon_percent_of_heat_carrying_phonons_scattering": 12, "tunnelling_percent_of_conductivity": 16}, "ground_state": {"method": "r²SCAN", "program": "dft", "energy_above_hull_meV_per_atom": 21, "magnetic_order": "none"}, "notes_on_the_results": {"notes": ["The conductivity would be 13% higher without four-phonon scattering, and unchanged in the relaxation-time approximation.", "Our own correction for the longest sound waves, which phono3py's mesh samples poorly, gives 16% of the conductivity.", "The grains' walls are taken to scatter every phonon. The conductivity in grains includes 0.24 W/(m K) of tunnelling, which was calculated again with the walls' scattering added to the modes' widths. The values by axis within one grain include tunnelling.", "Tunnelling isn't calculated again for the mean values without four-phonon scattering and with one isotope of each element, but is held at 0.24 W/(m K).", "By the fitted force constants, the lowest optical mode at Γ is 55 cm⁻¹, moving the atoms mostly perpendicular to c, with 84% of its kinetic energy on Sr (62% on Sr2 and 22% on Sr1); and the lowest mode of the waves that double the cell, at X, is 34 cm⁻¹, moving the atoms mostly perpendicular to c, with 54% of its kinetic energy on Ge (33% on Ge2 and 21% on Ge1), 29% on Sr (29% on Sr2) and 17% on P. Under 40 cm⁻¹ the fit can be off by tens of cm⁻¹, and can hide a weak instability. A mode can be low because its atoms are heavy, so these shares needn't show which atom is held most loosely.", "A separate calculation of its harmonic spectrum, by frozen waves, found no imaginary mode at its own wavevectors.", "The remaining notes are on the crystal's structure and ground state.", "At its size, the gap in r²SCAN is typically 20 to 40% too narrow, by our tests, and can be under half the real one."]}, "run_times": {"this_property": ["Drawing of randomly displaced supercells: 2 s on 4 vCPUs (AMD EPYC).", "r²SCAN single point, 74 runs: from 9 s (60 atoms, 6 k-points) to 1.7 min (100 atoms, 2×2×2 k-mesh) on 16 vCPUs, summing to 37 min.", "r²SCAN DFPT permittivity and Born charges with their ground state (20 atoms, 48 k-points, 6×6×6 k-mesh for the density and further k-points of its own for the field's response): 3.2 min on 16 vCPUs (Intel Xeon).", "phono3py and FourPhonon, phonon Boltzmann transport with three-phonon scattering and randomly sampled four-phonon processes, after a fit of force constants to given forces (20 atoms, 343 three-phonon q-points): 2.5 min on 16 vCPUs (AMD EPYC).", "Together these used 11 vCPU-hours."]}}